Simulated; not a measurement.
{"material": "C2/c ZnSiO₃(110) on P2₁2₁2₁ Rb₂Se₅(001)", "family": "junctions of semiconductors and insulators", "design": {"substrate": "Rb2Se5", "film": "ZnSiO3", "fit": 1}, "method": "Our DFT code. r²SCAN+rVV10 with PAW at 480 eV and a dipole correction, on two stoichiometric slabs that meet at one interface, in vacuum. A metal's slab is about 12 Å thick, and another's about 18 to 22 Å, or less in the densest crystals. The learned potential PET-MAD, with D3, thins the strained film, relaxes each slab's far face, and searches the placings of a few stored endings. It moves a magnetic metal, and some other magnets, only as a whole, and those thin as a usual metal does. For up to three pairs of endings, DFT then relaxes up to 6 Å on each side of the interface, with the rest of the film rigid, and the same atoms of each slab alone. The values are those of the pair with the highest work of separation less the cost of its two cuts, which is the potential's less what the bare slabs gain in DFT. Band edges are the unstrained bulk crystals' in HSE06, plus spin–orbit shifts from r²SCAN in VASP where an element is as heavy as Cu (in a magnet, only with Se, Br, Te or I). They are lined up by the atoms' potentials in each slab's middle, and followed to the interface along any field there. Where a metal's carriers enter r²SCAN's own bands, they are read just behind the relaxed atoms. The crystals were relaxed once beforehand in VASP's r²SCAN+rVV10, and PET-MAD ranked their faces.", "check_against_measurements": {"summary": "The valence offsets were compared with published measurements on 103 pairs, whatever face was measured, and the conduction offsets on 40, many of them derived from measured gaps. They were 0.91 and 0.93 eV off (root mean square). Half of the valence offsets were within 0.38 eV, but 19 missed by over 1 eV, and the worst by 3.9 eV. Sorted afterwards, those with a face that is said to be made neutral by a partly filled plane, or with a warning of a field, did no better than predicting no change, and those with a gap of over 6 eV were about 1.2 eV off. The work and the dipole are unchecked. About a fifth of the library was added after this comparison: most of its magnets, ordered alloys and semimetals, every crystal of over 24 atoms, and those with Pr, Nd or a noble gas.", "properties": {"valence offset": {"bar": "missed, with a mean error in a change of 0.92 eV, against a bar of 0.35 and 1.76 for predicting no change", "least_change_taken_as_resolved": "0.95 eV"}, "conduction offset": {"bar": "missed, with a mean error in a change of 0.70 eV, against a bar of 0.35 and 1.42 for predicting no change", "least_change_taken_as_resolved": "0.95 eV"}}}, "no_result": "The band edges of bulk Rb₂Se₅ couldn't be calculated, so no DFT was run on the interface. The electrons did not reach self-consistency.", "run_times": ["structure search with the learned potential PET-MAD and D3 (264 atoms): 992 s on 16 vCPUs (AMD EPYC).", "r²SCAN+rVV10 potentials and edges of a bulk crystal in our DFT code, 2 runs (20 to 28 atoms): 7 to 22 s each on 16 vCPUs (AMD EPYC).", "HSE06 band edges of a bulk crystal in our DFT code (28 atoms): 33 s on 60 vCPUs (AMD EPYC).", "HSE06 band edges of a bulk crystal in our DFT code (20 atoms): 13 s on 16 vCPUs (AMD EPYC)."]}